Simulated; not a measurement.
{"subject": "Segregation of Ni to the Σ9 (111)/(-1-15)[1-10] asymmetric tilt boundary of Cu (fcc)", "series": ["Guests at the Σ9 (111)/(-1-15)[1-10] asymmetric tilt boundary of Cu (fcc), in which the guest changes", "Ni at the grain boundaries of Cu (fcc), in which the boundary changes", "Ni at the Σ9 (111)/(-1-15)[1-10] asymmetric tilt boundary of fcc metals, in which the host changes"], "method": "Plane-wave PAW r²SCAN, at a cutoff of 480 eV, with no spin–orbit coupling, zero-point energy or entropy. The periodic cell has 216 sites and one guest for every 1.00 nm² of the boundary, 7.6 Å from its images. Its size is fixed, and its second boundary, whose atoms are held, is 13.3 Å away. The learned potential PET-MAD proposed forms at the boundary from 36 starts. r²SCAN relaxed 16 of those forms, mostly the likeliest to be lowest. The perfect crystal, in a cell of 108 sites, was searched likewise. The starts had the guest both on sites and in holes, and an atom that it replaces goes to the perfect crystal. A guest beside a vacancy wasn't tried, and a large one may lie lower there. Relaxations ran to 0.015 eV/Å, looser than the program's default, on 3 k-points with a Gaussian smearing of 0.25 eV. Each energy is a single point on 24 k-points, at a smearing of 0.15 eV, with a search for lower electronic states, extrapolated to no smearing. In those the program solves a few k-points and interpolates to the rest, which isn't its default, and the search's trials take a coarser mesh. The other cells' meshes are about as dense. The other methods are such single points on r²SCAN's lowest structures, scaled to their own volume of Cu: PBEsol (360 eV, lengths × 0.9964) and RPBE (360 eV, lengths × 1.0269). Neighbours are an element's atoms up to 1.25 times as far as its nearest. A segregation energy is a form's energy less that of the guest's lowest form in the perfect crystal, so a negative one means that the boundary binds it. Whether the guest would dissolve or precipitate isn't tested.", "known_errors": "In our tests on 14 cases in metals, twice the area moved the lowest segregation energy by 0.04 eV on average (6% of the mean size, and at most 0.20 eV), and the change in the work of separation by 0.05 eV on average (5% of the mean size, and at most 0.39 eV). Harder searches on other potentials found a form over 0.05 eV lower, in the bulk or at the boundary, in none of 40 random cases, and on the faces in 1 of 40.", "lab_check": "This sort missed its lab check, of segregation energies in metals. Differences between guests' enthalpies in one metal were off by 0.43 eV, or 139% of their measured size. The median of three of our higher-energy boundaries stood for a polycrystal. Ours is the lowest site's energy at 0 K, while a measurement is made hot, and averages over many sites.", "clean_boundary": {"method": "r²SCAN", "crystal": "fcc", "sigma": 9, "disorientation_deg": 38.94, "energy_J_m2": 0.731, "excess_volume_A": 0.14, "work_of_separation_J_m2": 2.71, "roomiest_hole_radius_A": 1.91, "roomiest_hole_radius_in_the_bulk_A": 1.79, "repeat_in_coincidence_cells": 2, "found_by": "A search of 11,649 trials on interatomic potentials, ranked by the learned PET-MAD, varied the grains' slide, the boundary's number of atoms and its repeat, at the crystal's composition. r²SCAN relaxed the lowest candidates, and this is the lowest of those that ended soundly, or the simplest that ties with it. Another form lies within 3% of its energy. A candidate whose thin grains transformed to their middles fell lower, so this form is metastable in this cell."}, "in_the_perfect_crystal": [{"form": "in place of Cu", "r²SCAN": {"site_without_the_guest": {"neighbours": "12 Cu at a mean 2.53 Å", "Voronoi_volume_A3": 11.4}, "guest_to_neighbours_A": {"Cu": [2.51, 2.51, 2.52, 2.52, 2.52, 2.52, 2.52, 2.52, 2.52, 2.52, 2.52, 2.52]}, "guest_Voronoi_volume_A3": 11.3, "largest_move_of_the_host_A": 0.01, "guest_Bader_charge_e": -0.08}}], "at_the_boundary": [{"form": "in place of Cu, 2.2 Å from the plane", "such_places_per_nm2": 3.01, "r²SCAN": {"site_without_the_guest": {"neighbours": "11 Cu at a mean 2.48 Å", "Voronoi_volume_A3": 11.1}, "guest_to_neighbours_A": {"Cu": [2.4, 2.4, 2.44, 2.45, 2.45, 2.45, 2.46, 2.52, 2.52, 2.52, 2.53]}, "guest_Voronoi_volume_A3": 10.9, "largest_move_of_the_host_A": 0.04, "guest_Bader_charge_e": -0.11, "segregation_energy_eV": 0.0}}, {"form": "in place of Cu, 2.4 Å from the plane", "such_places_per_nm2": 3.01, "r²SCAN": {"site_without_the_guest": {"neighbours": "11 Cu at a mean 2.48 Å", "Voronoi_volume_A3": 11.2}, "guest_to_neighbours_A": {"Cu": [2.4, 2.4, 2.42, 2.42, 2.42, 2.44, 2.45, 2.45, 2.52, 2.52, 2.74]}, "guest_Voronoi_volume_A3": 11.1, "largest_move_of_the_host_A": 0.03, "guest_Bader_charge_e": -0.1, "segregation_energy_eV": 0.0}}, {"form": "in place of Cu, 0.4 Å from the plane (the tightest site)", "such_places_per_nm2": 3.01, "r²SCAN": {"site_without_the_guest": {"neighbours": "11 Cu at a mean 2.47 Å", "Voronoi_volume_A3": 11.0}, "guest_to_neighbours_A": {"Cu": [2.4, 2.4, 2.41, 2.42, 2.43, 2.45, 2.45, 2.5, 2.5, 2.52, 2.52]}, "guest_Voronoi_volume_A3": 10.8, "largest_move_of_the_host_A": 0.03, "guest_Bader_charge_e": -0.12, "segregation_energy_eV": 0.0}}, {"form": "in place of Cu, 2.7 Å from the plane", "such_places_per_nm2": 3.01, "r²SCAN": {"site_without_the_guest": {"neighbours": "12 Cu at a mean 2.53 Å", "Voronoi_volume_A3": 11.4}, "guest_to_neighbours_A": {"Cu": [2.42, 2.43, 2.51, 2.52, 2.52, 2.52, 2.52, 2.53, 2.54, 2.54, 2.55, 2.56]}, "guest_Voronoi_volume_A3": 11.2, "largest_move_of_the_host_A": 0.05, "guest_Bader_charge_e": -0.08, "segregation_energy_eV": 0.01}}, {"form": "in place of Cu, 3.6 Å from the plane", "such_places_per_nm2": 3.01, "r²SCAN": {"site_without_the_guest": {"neighbours": "12 Cu at a mean 2.53 Å", "Voronoi_volume_A3": 11.5}, "guest_to_neighbours_A": {"Cu": [2.47, 2.49, 2.49, 2.5, 2.51, 2.51, 2.52, 2.52, 2.54, 2.54, 2.56, 2.56]}, "guest_Voronoi_volume_A3": 11.3, "largest_move_of_the_host_A": 0.04, "guest_Bader_charge_e": -0.08, "segregation_energy_eV": 0.01}}, {"form": "in place of Cu, 3.4 Å from the plane", "such_places_per_nm2": 3.01, "r²SCAN": {"site_without_the_guest": {"neighbours": "12 Cu at a mean 2.54 Å", "Voronoi_volume_A3": 11.5}, "guest_to_neighbours_A": {"Cu": [2.42, 2.42, 2.42, 2.49, 2.49, 2.52, 2.52, 2.52, 2.52, 2.63, 2.64, 2.68]}, "guest_Voronoi_volume_A3": 11.3, "largest_move_of_the_host_A": 0.06, "guest_Bader_charge_e": -0.07, "segregation_energy_eV": 0.02}}, {"form": "in place of Cu, 1.1 Å from the plane (the roomiest site)", "such_places_per_nm2": 3.01, "r²SCAN": {"site_without_the_guest": {"neighbours": "13 Cu at a mean 2.64 Å", "Voronoi_volume_A3": 12.6}, "guest_to_neighbours_A": {"Cu": [2.52, 2.52, 2.52, 2.52, 2.55, 2.55, 2.59, 2.59, 2.68, 2.69, 2.8, 2.81, 2.82]}, "guest_Voronoi_volume_A3": 12.3, "largest_move_of_the_host_A": 0.04, "guest_Bader_charge_e": -0.05, "segregation_energy_eV": 0.12}}], "lowest_form": {"segregation_energy_eV": {"r²SCAN": 0.0, "PBEsol": 0.0, "RPBE": -0.01}, "agreement": "In r²SCAN, PBEsol and RPBE the value is within 0.05 eV of zero."}, "cohesion": {"method": "The cell is parted at the weakest cut that was found for the clean boundary (others may be as weak) by 13 Å of vacuum, with a dipole correction, and relaxed. The change in the work of separation is the guest's energy on the faces less that in its lowest form at the boundary (Rice and Wang's measure), so a positive one strengthens it and a negative one embrittles it. This is ideal brittle parting, with no plasticity, and it matters only as far as the guest gathers there. r²SCAN relaxed 5 of the potential's forms on the faces.", "lab_check": "This sort passed its lab check, of the sign of a guest's effect on cohesion in metals. Most of those measurements are loose, and the size of the change is unchecked.", "with_the_guest_in_its_lowest_form_on_or_just_under_either_face": {"form": "in place of Cu, 1.9 Å beneath the outermost plane of a face", "r²SCAN": {"site_without_the_guest": {"neighbours": "12 Cu at a mean 2.52 Å", "Voronoi_volume_A3": 11.2}, "guest_to_neighbours_A": {"Cu": [2.39, 2.4, 2.48, 2.48, 2.49, 2.5, 2.5, 2.5, 2.52, 2.52, 2.55, 2.76]}, "guest_Voronoi_volume_A3": 11.1, "largest_move_of_the_host_A": 0.04, "guest_Bader_charge_e": -0.07, "change_in_work_function_eV": 0.01, "segregation_energy_eV": 0.0}, "change_in_work_of_separation_eV_per_guest": {"r²SCAN": 0.0, "PBEsol": 0.01, "RPBE": 0.0}, "at_this_coverage": {"r²SCAN": {"J_m2": 0.0, "percent_of_the_clean_work": 0.0}}, "agreement": "In r²SCAN, PBEsol and RPBE the value is within 0.05 eV of zero."}, "with_the_guest_left_where_that_cut_finds_it": "the same form"}, "structure": {"about": "The lowest form at the boundary, relaxed in r²SCAN, in Å, from the guest outwards. The boundary is normal to z.", "cell": [[7.585, 0.0, 0.0], [0.0, 13.138, 0.0], [0.0, 6.147, 25.054]], "atoms": "Ni 0.00 0.00 0.00; Cu -1.26 -0.87 -1.84; Cu 1.26 -0.87 -1.84; Cu 0.00 2.38 0.55; Cu 1.25 0.69 1.99; Cu 1.25 -1.83 1.04; Cu -1.26 0.69 1.99; Cu -1.26 -1.83 1.04; Cu 2.52 0.00 0.00; Cu -2.52 0.00 0.00; Cu -1.26 1.61 -1.49; Cu 1.26 1.61 -1.49; Cu 0.00 -2.87 -1.15; Cu -0.01 -1.08 3.18; Cu 2.52 2.39 0.55; Cu -2.53 2.39 0.55; Cu 2.53 -2.88 -1.17; Cu -2.53 -2.88 -1.16; Cu -1.26 0.80 -3.75; Cu 1.27 0.80 -3.75; Cu 0.00 -1.39 -3.84; Cu 2.52 -1.08 3.18; Cu -2.54 -1.08 3.17; Cu 1.25 3.09 2.64; Cu -1.27 3.09 2.64; Cu -0.01 1.42 4.04; Cu -3.79 -0.87 -1.85; Cu 1.26 4.00 -1.01; Cu -1.27 4.00 -1.01; Cu 3.79 0.69 1.99; Cu 3.79 -1.84 1.04; Cu 0.00 -3.46 2.63; Cu -3.79 1.62 -1.49; Cu 0.00 2.99 -3.30; Cu -1.26 -4.23 0.61; Cu 1.27 -4.23 0.61; Cu -2.52 -1.39 -3.84; Cu 2.53 -1.39 -3.84; Cu -0.01 4.72 1.21; Cu 2.52 1.42 4.04; Cu -2.54 1.42 4.04; Cu 2.52 -3.46 2.63; Cu -2.53 -3.46 2.63; Cu 2.53 2.99 -3.29; Cu -2.53 2.99 -3.29; Cu -1.26 -3.50 -3.60; Cu 1.27 -3.50 -3.60; Cu 1.25 -0.35 5.22; Cu -1.28 -0.35 5.22; Cu -3.79 0.80 -3.75; Cu 1.25 -5.01 -1.70; Cu -1.27 -5.01 -1.70; Cu 2.52 4.72 1.22; Cu -2.54 4.72 1.22; Cu 3.78 3.09 2.64; Cu 1.25 -2.74 4.70; Cu -1.28 -2.74 4.70; Cu 3.78 4.00 -1.00; Cu -3.79 -4.23 0.60; Cu 0.00 1.51 -5.74; Cu -1.27 -0.68 -5.84; Cu 1.26 -0.68 -5.84; Cu -0.01 3.84 4.69; Cu -0.01 5.95 -1.82; Cu -0.01 -5.85 2.11; Cu -3.79 -3.50 -3.60; Cu 3.78 -0.35 5.22; Cu 2.53 1.51 -5.75; Cu -2.53 1.51 -5.75; Cu 1.26 5.14 -3.72; Cu -1.27 5.14 -3.72; Cu 0.00 -2.89 -5.79; Cu 3.78 -5.01 -1.70; Cu 1.25 5.51 3.28; Cu -1.28 5.51 3.28; Cu 2.52 3.84 4.69; Cu -2.54 3.84 4.69; Cu 1.25 2.21 6.11; Cu -1.27 2.21 6.11; Cu 3.78 -2.74 4.70; Cu 1.25 6.51 0.16; Cu -1.27 6.51 0.16; Cu 2.52 5.95 -1.82; Cu 1.26 -5.12 4.16; Cu 2.52 -5.85 2.11; Cu -1.27 -5.12 4.16; Cu -2.54 5.95 -1.82; Cu -2.54 -5.85 2.11; Cu 1.26 3.64 -5.62; Cu -1.27 3.64 -5.62; Cu 0.00 -5.72 -3.78; Cu 2.53 -2.89 -5.79; Cu -2.53 -2.89 -5.79; Cu 3.79 -0.68 -5.84; Cu -0.02 -1.97 6.73; Cu -0.01 0.43 7.18; Cu -2.53 -5.72 -3.78; Cu 2.53 -5.72 -3.78; Cu 3.79 5.14 -3.72; Cu 3.78 5.51 3.29; Cu 2.51 -1.97 6.73; Cu -2.55 -1.97 6.73; Cu 3.78 2.21 6.11; Cu 3.78 6.51 0.16; Cu 3.78 -5.12 4.16; Cu 2.52 0.43 7.18; Cu -2.54 0.43 7.18; Cu -0.01 -4.36 6.30; Cu 3.79 3.64 -5.62; Cu 1.26 -5.04 -5.81; Cu -1.27 -5.04 -5.81; Cu -0.01 0.04 -7.85; Cu 2.52 -4.36 6.30; Cu -2.54 -4.36 6.30; Cu 1.26 2.22 -7.79; Cu -1.27 2.22 -7.79; Cu -0.01 6.24 5.33; Cu 2.52 0.04 -7.85; Cu -2.53 0.04 -7.85; Cu 1.25 4.54 6.78; Cu 1.26 -2.16 -7.87; Cu -1.27 -2.16 -7.87; Cu -1.28 4.54 6.78; Cu 3.79 -5.04 -5.80; Cu 2.51 6.24 5.33; Cu -2.54 6.24 5.33; Cu -0.02 2.93 8.34; Cu -0.01 4.39 -7.75; Cu 3.79 2.22 -7.79; Cu 3.78 4.54 6.78; Cu -0.01 -4.33 -7.88; Cu 3.79 -2.16 -7.87; Cu -0.02 -1.19 9.04; Cu 2.51 2.93 8.34; Cu -2.54 2.93 8.34; Cu 1.25 -3.31 8.51; Cu -1.28 -3.31 8.51; Cu 2.52 4.39 -7.75; Cu -2.54 4.39 -7.75; Cu 0.00 -7.26 -5.76; Cu 1.25 0.99 9.15; Cu -1.28 0.99 9.15; Cu 2.52 -4.33 -7.88; Cu -2.54 -4.33 -7.88; Cu 2.51 -1.19 9.04; Cu -2.54 -1.19 9.04; Cu 2.52 -7.26 -5.76; Cu -2.53 -7.26 -5.76; Cu 3.78 -3.31 8.51; Cu 3.78 0.99 9.15; Cu 1.26 0.76 -9.87; Cu -1.27 0.76 -9.87; Cu -0.01 -1.43 -9.93; Cu 1.25 6.93 7.32; Cu -1.28 6.93 7.32; Cu 1.26 -6.53 -7.82; Cu -1.27 -6.53 -7.82; Cu -0.01 2.95 -9.85; Cu -0.02 5.31 8.83; Cu 2.52 -1.43 -9.93; Cu -2.54 -1.43 -9.93; Cu 2.52 2.95 -9.85; Cu -2.54 2.95 -9.85; Cu 3.78 0.76 -9.87; Cu 2.51 5.31 8.83; Cu -2.54 5.31 8.83; Cu 1.26 -3.60 -9.97; Cu -1.27 -3.60 -9.97; Cu 3.78 6.93 7.32; Cu 3.78 -6.53 -7.82; Cu 1.25 -0.48 11.11; Cu -1.28 -0.48 11.11; Cu -0.02 1.80 11.05; Cu 3.78 -3.60 -9.97; Cu -0.02 -2.69 10.94; Cu 1.25 3.95 10.65; Cu -1.28 3.95 10.65; Cu 2.51 1.80 11.05; Cu -0.01 -5.81 -9.90; Cu -2.54 1.80 11.05; Cu 2.51 -2.69 10.94; Cu -2.54 -2.69 10.94; Cu 3.78 -0.48 11.11; Cu 2.52 -5.81 -9.90; Cu -2.54 -5.81 -9.90; Cu 3.78 3.95 10.65; Cu -0.01 1.47 -11.88; Cu -0.02 7.81 9.18; Cu 1.25 -0.71 -11.98; Cu -1.28 -0.71 -11.98; Cu 2.52 1.47 -11.88; Cu -2.54 1.47 -11.88; Cu 2.51 7.81 9.18; Cu -2.54 7.81 9.18; Cu -0.01 -2.85 -12.09; Cu 3.78 -0.71 -11.98; Cu -0.02 6.15 11.08; Cu 2.52 -2.85 -12.09; Cu -2.54 -2.85 -12.09; Cu 1.26 -8.01 -9.83; Cu -1.27 -8.01 -9.83; Cu 2.51 6.15 11.08; Cu -2.54 6.15 11.08; Cu 1.25 -5.08 -11.96; Cu -1.28 -5.08 -11.96; Cu 3.78 -8.01 -9.83; Cu 3.78 -5.08 -11.96; Cu -0.01 -7.30 -11.91; Cu 1.25 8.33 11.17; Cu -1.28 8.33 11.17; Cu 2.52 -7.30 -11.91; Cu -2.54 -7.30 -11.91; Cu 3.78 8.33 11.17; Cu 1.25 -9.45 -11.93; Cu -1.28 -9.45 -11.93; Cu 3.78 -9.45 -11.93"}, "run_times": ["relaxations with the learned potential PET-MAD, which propose the guest's sites, 3 runs (108 to 216 atoms): 90 to 408 s each on 16 vCPUs (AMD EPYC, Intel Xeon).", "r²SCAN relaxation, 4 runs (108 to 109 atoms): 104 to 298 s each on 8 vCPUs (AMD EPYC).", "r²SCAN single point, with a search for lower electronic states, in the DFT code, 3 runs (108 to 216 atoms): 27 to 96 s each on one H200.", "PBEsol stresses of the perfect crystal, for its lattice, in the DFT code (1 atoms): 4 s on 16 vCPUs (AMD EPYC).", "PBEsol single point, with a search for lower electronic states, in the DFT code, 2 runs (108 atoms): 322 to 393 s each on 8 vCPUs (AMD EPYC).", "RPBE stresses of the perfect crystal, for its lattice, in the DFT code (1 atoms): 5 s on 16 vCPUs (AMD EPYC).", "RPBE single point, with a search for lower electronic states, in the DFT code, 2 runs (108 atoms): 355 to 446 s each on 8 vCPUs (AMD EPYC).", "r²SCAN relaxation, 18 runs (216 atoms): 194 to 2,114 s each on 16 vCPUs (AMD EPYC, AMD EPYC 9755, Intel Xeon, Intel Xeon 6975P-C).", "r²SCAN relaxation, 7 runs (216 atoms): 12 to 28 s each on one H100.", "r²SCAN single point, with a search for lower electronic states, in the DFT code (216 atoms): 741 s on 32 vCPUs (Intel Xeon).", "r²SCAN single point, with a search for lower electronic states, in the DFT code, 9 runs (216 atoms): 47 to 72 s each on one H100.", "PBEsol single point, with a search for lower electronic states, in the DFT code, 2 runs (216 atoms): 38 to 40 s each on one H100.", "PBEsol single point, with a search for lower electronic states, in the DFT code (216 atoms): 665 s on 16 vCPUs (Intel Xeon).", "RPBE single point, with a search for lower electronic states, in the DFT code, 2 runs (216 atoms): 39 to 45 s each on one H100.", "RPBE single point, with a search for lower electronic states, in the DFT code (216 atoms): 685 s on 16 vCPUs (AMD EPYC).", "PBEsol single point, with a search for lower electronic states, in the DFT code (216 atoms): 32 s on one H200.", "RPBE single point, with a search for lower electronic states, in the DFT code (216 atoms): 34 s on one H200."]}